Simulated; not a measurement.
{"material": "I4/mmm Na₂HgO₂(001) on P-42₁m AgYTe₂(001)", "family": "junctions of semiconductors and insulators", "design": {"substrate": "AgYTe2", "film": "Na2HgO2", "fit": 1}, "method": "One abrupt interface between two stoichiometric slabs in vacuum, at 0 K, with the film strained to the substrate. Indices are on the axes of each space group's standard setting. Each crystal was relaxed beforehand in r²SCAN+rVV10 in VASP. The learned potential PET-MAD ranked its faces and endings, and with D3 chose the arrangement, and but for magnetic metals and some other magnets set the film's thinning and inner displacements and each slab's far face, which DFT holds as they are. r²SCAN+rVV10 in our DFT code (PAW, 480 eV, dipole correction) relaxed up to 6 Å on each side of the interface, and the same atoms of each slab alone, for up to three pairs of endings. The values are those of the pair with the highest work of separation less the cost of its two cuts, which is the potential's less what the bare slabs gain in DFT. Band edges are those of the unstrained bulk crystals in HSE06, plus any spin–orbit shift from r²SCAN in VASP, lined up by the atoms' potentials in each slab's middle, and followed to the interface along any field there.", "check_against_measurements": {"summary": "The valence offsets were compared with published measurements on 103 pairs, whatever face was measured, and the conduction offsets on 40, many of them derived from measured gaps. They were 0.91 and 0.93 eV off (root mean square). Half of the valence offsets were within 0.38 eV, but 19 missed by over 1 eV, and the worst by 3.9 eV. Sorted afterwards, those with a face that is said to be made neutral by a partly filled plane, or with a warning of a field, did no better than predicting no change, and those with a gap of over 6 eV were about 1.2 eV off. The work and the dipole are unchecked. About a fifth of the library was added after this comparison: most of its magnets, ordered alloys and semimetals, every crystal of over 24 atoms, and those with Pr, Nd or a noble gas.", "properties": {"valence offset": {"bar": "missed, with a mean error in a change of 0.92 eV, against a bar of 0.35 and 1.76 for predicting no change", "least_change_taken_as_resolved": "0.95 eV"}, "conduction offset": {"bar": "missed, with a mean error in a change of 0.70 eV, against a bar of 0.35 and 1.42 for predicting no change", "least_change_taken_as_resolved": "0.95 eV"}}}, "known_limit": "Our DFT code often warns that a k-mesh, which is shifted off Γ, lacks the crystal's symmetry. For 107 bulk crystals with that warning, the HSE06 gaps were within 0.1 eV of VASP's. Its effect on the slabs is untested.", "warnings": ["Nothing tests how far the two crystals would react in time, or whether this interface could be grown. Other faces, endings or oxygen contents can give very different values."], "substrate": {"formula": "AgYTe2", "space_group": "P-42_1m", "lattice_lengths_A": [7.124, 7.124, 4.634], "face": "(001)", "cells_in_the_ending": 1, "outer_planes_before_relaxing": "Te₂, Y at 0.4 Å, Ag₂ at 1.3 Å, Y at 2.3 Å", "on_the_relaxed_bare_face": "each element's outermost atom lies at a depth of 0.0 Å for Te, 0.9 Å for Y and 1.4 Å for Ag", "hse06_gap_eV": 1.44, "r2scan_rvv10_gap_without_spin_orbit_coupling_eV": 1.08, "spin_orbit_coupling_included": true, "bare_ionisation_energy_eV": 5.11, "bare_electron_affinity_eV": 3.67}, "film": {"formula": "Na2HgO2", "space_group": "I4/mmm", "lattice_lengths_A": [3.349, 3.349, 13.312], "face": "(001)", "cells_in_the_ending": 1, "outer_planes_before_relaxing": "Na, O at 0.4 Å, Hg at 2.4 Å", "on_the_relaxed_bare_face": "each element's outermost atom lies at a depth of 0.0 Å for Na, 0.3 Å for O and 2.3 Å for Hg", "note": "The lattice lengths are the unstrained crystal's, and the bare levels the strained film's.", "hse06_gap_eV": 2.79, "r2scan_rvv10_gap_without_spin_orbit_coupling_eV": 1.97, "spin_orbit_coupling_included": true, "bare_ionisation_energy_eV": 4.47, "bare_electron_affinity_eV": 1.68}, "fit": "9 cells of Na₂HgO₂(001) on 2 of AgYTe₂(001), with [100] along [110], in 101.5 Å² and 215 atoms; the film is strained by +0.3% and +0.3% in the plane and +0.1% along its normal", "values": {"valence_offset_eV": -1.08, "conduction_offset_eV": 0.27, "work_of_separation_J_per_m2": 0.43, "shortest_distance_across_A": 2.09, "interface_dipole_eV": -1.71, "alignment": "straddling (type I), with the lower conduction edge in AgYTe₂ and the higher valence edge in AgYTe₂"}, "standard_errors": {}, "definitions": {"valence_offset_eV": "The film's valence edge less the substrate's.", "conduction_offset_eV": "The film's conduction edge less the substrate's.", "work_of_separation_J_per_m2": "The energy to part the interface into two relaxed slabs, with the film still strained.", "shortest_distance_across_A": "The shortest distance between an atom of the substrate and one of the film.", "interface_dipole_eV": "How far joining raises the film's levels against the substrate's, from where a common vacuum level puts them."}, "search": ["the learned potential PET-MAD, with D3's dispersion, relaxed 32 placings, and has a work of separation of 0.51 J/m² for this one", "AgYTe₂ ends, before relaxing and in one cell of its face, in Te₂, Y at 0.4 Å, Ag₂ at 1.3 Å, Y at 2.3 Å", "Na₂HgO₂ ends, before relaxing and in one cell of its face, in Na, O at 0.4 Å, Hg at 2.4 Å"], "other_endings": [], "bonding": "shortest distance across 2.09 Å (O–Y, the film's atom first); contacts within 1.17 times their covalent radii and 0.7 Å of both atoms' shortest: O–Y 1.0 per nm² at 2.09 Å, Na–Te 5.9 per nm² at 2.99–3.38 Å, Na–Y 1.0 per nm² at 3.74 Å", "structure": {"cell_A": [[7.124, 7.124, 0.0], [-7.124, 7.124, 0.0], [0.0, 0.0, 56.0]], "symbols": "Te Te Y Ag Ag Y Te Te Te Te Y Ag Ag Y Te Te Te Te Y Ag Ag Y Te Te Te Te Y Ag Ag Y Te Te Te Te Y Ag Ag Y Te Te Te Te Y Ag Ag Y Te Te Te Te Y Ag Ag Y Te Te Te Te Y Ag Ag Y Te Te Te Te Y Ag Ag Y Te Te Te Te Y Ag Ag Y Te Te Na O Hg O Na Na O Hg O Na Na O Hg O Na Na O Hg O Na Na O Hg O Na Na O Hg O Na Na O Hg O Na Na O Hg O Na Na O Hg O Na Na O Hg O Na Na O Hg O Na Na O Hg O Na Na O Hg O Na Na O Hg O Na Na O Hg O Na Na O Hg O Na Na O Hg O Na Na O Hg O Na Na O Hg O Na Na O Hg O Na Na O Hg O Na Na O Hg O Na Na O Hg O Na Na O Hg O Na Na O Hg O Na Na O Hg O Na Na O Hg O Na", "substrate_atoms": 80, "positions_from_the_learned_potential_A": [[-5.11, 8.68, 7.06], [5.11, 5.59, 7.05], [-0.0, 3.57, 7.91], [0.0, 0.0, 8.42], [3.56, 3.57, 8.41], [-3.56, 7.13, 9.22], [1.51, 5.08, 9.89], [-1.52, 9.18, 9.88], [-5.0, 8.57, 11.75], [5.0, 5.68, 11.75], [-0.0, 3.56, 12.14], [0.0, 0.0, 13.08], [3.56, 3.56, 13.08], [-3.56, 7.12, 14.01], [1.44, 5.0, 14.4], [-1.44, 9.24, 14.4], [-5.0, 8.57, 16.39], [5.0, 5.68, 16.39], [-0.0, 3.56, 16.77], [0.0, 0.0, 17.71], [3.56, 3.56, 17.71], [-3.56, 7.12, 18.65], [1.44, 5.0, 19.03], [-1.44, 9.24, 19.03], [-5.0, 8.57, 21.02], [5.0, 5.68, 21.02], [-0.0, 3.56, 21.41], [0.0, 0.0, 22.34], [3.56, 3.56, 22.34], [-3.56, 7.12, 23.28], [1.45, 5.01, 23.65], [-1.44, 9.25, 23.65], [-5.06, 8.63, 25.48], [4.99, 5.7, 25.77], [0.01, 3.57, 26.07], [0.02, 0.03, 26.94], [3.54, 3.54, 26.95], [-3.57, 7.11, 27.45], [1.43, 4.98, 28.29], [-1.56, 9.12, 28.24], [2.02, 8.68, 7.06], [-2.01, 5.59, 7.05], [-0.0, 10.69, 7.91], [0.0, 7.13, 8.42], [-3.56, 3.57, 8.41], [3.56, 7.13, 9.22], [1.51, 12.2, 9.89], [-1.52, 2.05, 9.88], [2.12, 8.57, 11.75], [-2.12, 5.68, 11.75], [-0.0, 10.69, 12.14], [-0.0, 7.12, 13.08], [3.56, 10.69, 13.08], [3.56, 7.12, 14.01], [1.44, 12.13, 14.4], [-1.44, 2.12, 14.4], [2.12, 8.57, 16.39], [-2.12, 5.68, 16.39], [-0.0, 10.69, 16.77], [-0.0, 7.12, 17.71], [3.56, 10.69, 17.71], [3.56, 7.12, 18.65], [1.44, 12.13, 19.03], [-1.44, 2.12, 19.03], [2.12, 8.57, 21.02], [-2.12, 5.68, 21.02], [-0.0, 10.69, 21.41], [-0.0, 7.12, 22.34], [3.56, 10.69, 22.34], [3.56, 7.12, 23.28], [1.44, 12.12, 23.66], [-1.45, 2.11, 23.65], [2.15, 8.54, 25.78], [-2.06, 5.62, 25.48], [-0.01, 10.67, 26.06], [-0.02, 7.09, 26.95], [-3.53, 3.58, 26.94], [3.6, 7.12, 28.22], [1.54, 12.21, 28.23], [-1.4, 2.15, 28.28], [1.3, 2.41, 48.95], [-3.45, 9.53, 48.63], [-1.08, 2.41, 46.64], [-1.08, 2.41, 44.66], [1.29, 2.41, 44.3], [-1.08, 2.41, 42.37], [1.29, 2.41, 42.0], [1.29, 2.41, 40.0], [1.29, 2.41, 38.01], [-1.08, 2.41, 37.64], [1.28, 2.41, 35.72], [-3.46, 9.53, 35.36], [-1.13, 2.36, 33.43], [-1.17, 2.31, 31.45], [1.25, 2.45, 30.99], [3.67, 4.78, 48.95], [-1.07, 11.91, 48.63], [1.29, 4.78, 46.64], [1.29, 4.78, 44.66], [3.67, 4.78, 44.3], [1.29, 4.78, 42.37], [3.67, 4.78, 42.0], [3.66, 4.78, 40.0], [3.67, 4.78, 38.01], [1.29, 4.78, 37.64], [3.66, 4.73, 35.65], [-1.11, 11.94, 35.38], [1.33, 4.82, 33.43], [1.36, 4.86, 31.45], [3.65, 4.52, 30.79], [6.05, 7.16, 48.95], [-5.82, 7.16, 48.63], [3.67, 7.16, 46.64], [3.66, 7.16, 44.66], [6.04, 7.16, 44.3], [3.67, 7.16, 42.37], [6.04, 7.16, 42.0], [6.04, 7.16, 40.0], [6.04, 7.16, 38.01], [3.67, 7.16, 37.64], [6.08, 7.16, 35.64], [-5.83, 7.16, 35.35], [3.66, 7.15, 32.42], [3.62, 7.12, 30.3], [6.31, 7.16, 30.78], [-3.45, 7.16, 48.95], [-1.07, 7.16, 48.63], [-5.83, 7.16, 46.64], [-5.83, 7.16, 44.66], [-3.46, 7.16, 44.3], [-5.83, 7.16, 42.37], [-3.46, 7.16, 42.0], [-3.46, 7.16, 40.0], [-3.46, 7.16, 38.01], [-5.83, 7.16, 37.64], [-3.46, 7.15, 35.72], [-1.08, 7.15, 35.36], [-5.81, 7.18, 33.37], [-5.76, 7.18, 31.38], [-3.44, 7.17, 31.13], [-1.08, 9.53, 48.95], [1.3, 9.53, 48.63], [-3.46, 9.53, 46.64], [-3.46, 9.53, 44.66], [-1.08, 9.53, 44.3], [-3.46, 9.53, 42.37], [-1.08, 9.53, 42.0], [-1.09, 9.53, 40.0], [-1.08, 9.53, 38.01], [-3.46, 9.53, 37.64], [-1.08, 9.53, 35.71], [1.32, 9.5, 35.38], [-3.48, 9.52, 33.38], [-3.47, 9.48, 31.4], [-1.05, 9.57, 31.15], [1.3, 11.91, 48.95], [-3.45, 4.78, 48.63], [-1.08, 11.91, 46.64], [-1.08, 11.91, 44.66], [1.29, 11.91, 44.3], [-1.08, 11.91, 42.37], [1.29, 11.91, 42.0], [1.29, 11.91, 40.0], [1.29, 11.91, 38.01], [-1.08, 11.91, 37.64], [1.29, 11.9, 35.71], [-3.45, 4.78, 35.35], [-1.15, 11.98, 33.4], [-1.19, 12.02, 31.41], [1.29, 11.89, 31.17], [-1.08, 4.78, 48.95], [1.3, 4.78, 48.63], [-3.46, 4.78, 46.64], [-3.46, 4.78, 44.66], [-1.08, 4.78, 44.3], [-3.46, 4.78, 42.37], [-1.08, 4.78, 42.0], [-1.09, 4.78, 40.0], [-1.08, 4.78, 38.01], [-3.46, 4.78, 37.64], [-1.07, 4.77, 35.73], [1.32, 4.81, 35.42], [-3.42, 4.8, 33.37], [-3.43, 4.85, 31.38], [-1.05, 4.75, 30.97], [1.3, 7.16, 48.95], [3.68, 7.16, 48.63], [-1.08, 7.16, 46.64], [-1.08, 7.16, 44.66], [1.29, 7.16, 44.3], [-1.08, 7.16, 42.37], [1.29, 7.16, 42.0], [1.29, 7.16, 40.0], [1.29, 7.16, 38.01], [-1.08, 7.16, 37.64], [1.26, 7.15, 35.64], [3.67, 7.17, 34.4], [-1.09, 7.13, 33.38], [-1.13, 7.15, 31.4], [1.03, 7.14, 30.8], [3.67, 9.53, 48.95], [-1.07, 2.41, 48.63], [1.29, 9.53, 46.64], [1.29, 9.53, 44.66], [3.67, 9.53, 44.3], [1.29, 9.53, 42.37], [3.67, 9.53, 42.0], [3.66, 9.53, 40.0], [3.67, 9.53, 38.01], [1.29, 9.53, 37.64], [3.67, 9.56, 35.63], [-1.11, 2.38, 35.41], [1.36, 9.46, 33.4], [1.41, 9.43, 31.41], [3.68, 9.8, 30.79]], "relaxed_positions_A": [[-5.11, 8.68, 7.06], [5.11, 5.59, 7.05], [-0.0, 3.57, 7.91], [0.0, 0.0, 8.42], [3.56, 3.57, 8.41], [-3.56, 7.13, 9.22], [1.51, 5.08, 9.89], [-1.52, 9.18, 9.88], [-5.0, 8.57, 11.75], [5.0, 5.68, 11.75], [0.0, 3.56, 12.14], [0.0, 0.0, 13.08], [3.56, 3.56, 13.08], [-3.56, 7.12, 14.01], [1.44, 5.0, 14.4], [-1.44, 9.24, 14.4], [-5.0, 8.57, 16.39], [5.0, 5.68, 16.39], [0.0, 3.56, 16.77], [0.0, 0.0, 17.71], [3.56, 3.56, 17.71], [-3.56, 7.12, 18.65], [1.44, 5.0, 19.03], [-1.44, 9.24, 19.03], [-5.0, 8.57, 21.02], [5.0, 5.68, 21.02], [0.0, 3.56, 21.41], [0.0, 0.0, 22.34], [3.56, 3.56, 22.34], [-3.56, 7.12, 23.28], [1.45, 5.01, 23.65], [-1.43, 9.25, 23.67], [-5.07, 8.63, 25.48], [4.99, 5.69, 25.77], [0.01, 3.58, 26.07], [0.02, 0.04, 26.95], [3.53, 3.54, 26.96], [-3.57, 7.11, 27.42], [1.42, 4.98, 28.3], [-1.57, 9.11, 28.27], [2.02, 8.68, 7.06], [-2.01, 5.59, 7.05], [-0.0, 10.69, 7.91], [0.0, 7.13, 8.42], [-3.56, 3.57, 8.41], [3.56, 7.13, 9.22], [1.51, 12.2, 9.89], [-1.52, 2.05, 9.88], [2.12, 8.57, 11.75], [-2.12, 5.68, 11.75], [0.0, 10.69, 12.14], [0.0, 7.12, 13.08], [3.56, 10.69, 13.08], [3.56, 7.12, 14.01], [1.44, 12.13, 14.4], [-1.44, 2.12, 14.4], [2.12, 8.57, 16.39], [-2.12, 5.68, 16.39], [0.0, 10.69, 16.77], [0.0, 7.12, 17.71], [3.56, 10.69, 17.71], [3.56, 7.12, 18.65], [1.44, 12.13, 19.03], [-1.44, 2.12, 19.03], [2.12, 8.57, 21.02], [-2.12, 5.68, 21.02], [0.0, 10.69, 21.41], [0.0, 7.12, 22.34], [3.56, 10.69, 22.34], [3.56, 7.12, 23.28], [1.43, 12.12, 23.68], [-1.45, 2.12, 23.66], [2.14, 8.55, 25.78], [-2.06, 5.62, 25.48], [-0.01, 10.67, 26.1], [-0.02, 7.09, 26.96], [-3.52, 3.58, 26.95], [3.6, 7.13, 28.2], [1.55, 12.23, 28.26], [-1.39, 2.17, 28.29], [1.3, 2.41, 49.01], [-3.45, 9.53, 48.69], [-1.08, 2.4, 46.7], [-1.08, 2.41, 44.72], [1.29, 2.41, 44.36], [-1.08, 2.41, 42.43], [1.29, 2.41, 42.06], [1.29, 2.4, 40.06], [1.29, 2.41, 38.07], [-1.08, 2.41, 37.7], [1.29, 2.41, 35.77], [-3.46, 9.53, 35.41], [-1.14, 2.35, 33.48], [-1.18, 2.31, 31.52], [1.25, 2.44, 31.04], [3.68, 4.78, 49.01], [-1.07, 11.91, 48.69], [1.29, 4.78, 46.7], [1.29, 4.78, 44.72], [3.67, 4.78, 44.36], [1.29, 4.78, 42.43], [3.67, 4.78, 42.06], [3.67, 4.78, 40.06], [3.67, 4.78, 38.07], [1.29, 4.78, 37.7], [3.67, 4.74, 35.69], [-1.11, 11.94, 35.42], [1.34, 4.83, 33.49], [1.37, 4.86, 31.52], [3.64, 4.53, 30.81], [6.05, 7.16, 49.01], [-5.82, 7.16, 48.69], [3.67, 7.15, 46.7], [3.67, 7.16, 44.72], [6.04, 7.16, 44.36], [3.67, 7.16, 42.43], [6.04, 7.16, 42.06], [6.04, 7.15, 40.06], [6.04, 7.16, 38.07], [3.67, 7.16, 37.7], [6.08, 7.16, 35.68], [-5.83, 7.16, 35.39], [3.66, 7.14, 32.4], [3.63, 7.12, 30.29], [6.3, 7.17, 30.8], [-3.45, 7.16, 49.01], [-1.07, 7.16, 48.69], [-5.83, 7.15, 46.7], [-5.83, 7.16, 44.72], [-3.46, 7.16, 44.36], [-5.83, 7.16, 42.43], [-3.46, 7.16, 42.06], [-3.46, 7.15, 40.06], [-3.46, 7.16, 38.07], [-5.83, 7.16, 37.7], [-3.46, 7.16, 35.76], [-1.08, 7.15, 35.41], [-5.82, 7.19, 33.42], [-5.78, 7.18, 31.44], [-3.44, 7.17, 31.16], [-1.07, 9.53, 49.01], [1.3, 9.53, 48.69], [-3.46, 9.53, 46.7], [-3.46, 9.53, 44.72], [-1.08, 9.53, 44.36], [-3.46, 9.53, 42.43], [-1.08, 9.53, 42.06], [-1.08, 9.53, 40.06], [-1.08, 9.53, 38.07], [-3.46, 9.53, 37.7], [-1.08, 9.53, 35.76], [1.32, 9.5, 35.42], [-3.48, 9.52, 33.43], [-3.47, 9.49, 31.46], [-1.06, 9.56, 31.2], [1.3, 11.91, 49.01], [-3.45, 4.78, 48.69], [-1.08, 11.9, 46.7], [-1.08, 11.91, 44.72], [1.29, 11.91, 44.36], [-1.08, 11.91, 42.43], [1.29, 11.91, 42.06], [1.29, 11.9, 40.06], [1.29, 11.91, 38.07], [-1.08, 11.91, 37.7], [1.29, 11.9, 35.75], [-3.45, 4.78, 35.4], [-1.16, 11.99, 33.44], [-1.19, 12.02, 31.47], [1.28, 11.89, 31.21], [-1.07, 4.78, 49.01], [1.3, 4.78, 48.69], [-3.46, 4.78, 46.7], [-3.46, 4.78, 44.72], [-1.08, 4.78, 44.36], [-3.46, 4.78, 42.43], [-1.08, 4.78, 42.06], [-1.08, 4.78, 40.06], [-1.08, 4.78, 38.07], [-3.46, 4.78, 37.7], [-1.07, 4.77, 35.77], [1.32, 4.81, 35.47], [-3.43, 4.8, 33.42], [-3.44, 4.84, 31.44], [-1.05, 4.75, 31.03], [1.3, 7.16, 49.01], [3.68, 7.16, 48.69], [-1.08, 7.15, 46.7], [-1.08, 7.16, 44.72], [1.29, 7.16, 44.36], [-1.08, 7.16, 42.43], [1.29, 7.16, 42.06], [1.29, 7.15, 40.06], [1.29, 7.16, 38.07], [-1.08, 7.16, 37.7], [1.26, 7.15, 35.68], [3.68, 7.16, 34.38], [-1.09, 7.13, 33.43], [-1.13, 7.14, 31.46], [1.03, 7.13, 30.82], [3.68, 9.53, 49.01], [-1.07, 2.41, 48.69], [1.29, 9.53, 46.7], [1.29, 9.53, 44.72], [3.67, 9.53, 44.36], [1.29, 9.53, 42.43], [3.67, 9.53, 42.06], [3.67, 9.53, 40.06], [3.67, 9.53, 38.07], [1.29, 9.53, 37.7], [3.67, 9.57, 35.68], [-1.11, 2.38, 35.46], [1.37, 9.45, 33.44], [1.41, 9.42, 31.47], [3.68, 9.79, 30.81]], "largest_force_eV_per_A": 0.028}, "run_times": ["structure search with the learned potential PET-MAD and D3 (215 atoms): 399 s on 16 vCPUs (AMD EPYC).", "r²SCAN+rVV10 potentials and edges of a bulk crystal in our DFT code, 2 runs (5 to 8 atoms): 4 to 6 s each on 16 vCPUs (AMD EPYC).", "HSE06 band edges of a bulk crystal in our DFT code, 2 runs (5 to 8 atoms): 7 to 19 s each on 16 vCPUs (AMD EPYC).", "r²SCAN+rVV10 relaxation of a slab in our DFT code, 3 runs (80 to 215 atoms): 53 to 1,222 s each on 16 vCPUs (AMD EPYC, Intel Xeon).", "r²SCAN+rVV10 single point of a slab in our DFT code, 3 runs (80 to 215 atoms): 37 to 585 s each on 16 vCPUs (AMD EPYC, Intel Xeon)."]}